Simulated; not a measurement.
{"series": "Adsorption of the fluoromethanes on TiN(111), with a full layer of NH in the places of the next N", "what_changes": "the number of F", "about": "These values are gathered from the members' own records, and the series may have further members that aren't given here. A pair of members is compared in the methods that have both. The methods disagree on it if two put it in opposite orders, each by more than any stated margin, and it's otherwise too close to tell if one is within that margin. Signs are counted likewise. A percentage is null where the mean size is within the margin. Agreement between methods doesn't show that they're right.", "quantities": [{"quantity": "adsorption energy, in eV", "methods_and_checks": ["Plane-wave PAW DFT, with one adsorbate in a periodic slab's cell. A learned potential proposed the poses, r²SCAN+rVV10 relaxed the best, and the other functionals took its lowest structure, which they relaxed again on metals and left as it was elsewhere, so another form may be lower in them. Each value is for the lowest structure found in which the adsorbate stays whole, counted from the clean slab and the free adsorbate, and is negative for binding. A member that reacted in every start, or in effect in its lowest structure, is missing. Reactions weren't searched for and no barrier was calculated, so a member with no remark on a lower product may be only metastable too. Members can also differ in their cell, as each one's coverage shows, and unlike surfaces in their slab's thickness and in how fully they're ended."], "members": [{"member": "CH3F", "note": "1.1 per nm²; no bond to the surface; its class is unchecked against measurements", "r²SCAN+rVV10": -0.21, "rev-vdW-DF2": -0.17, "vdW-DF2": -0.2}, {"member": "CH2F2", "note": "1.1 per nm²; no bond to the surface; its class is unchecked against measurements", "r²SCAN+rVV10": -0.26, "rev-vdW-DF2": -0.21, "vdW-DF2": -0.23}, {"member": "CHF3", "note": "1.1 per nm²; no bond to the surface; its class is unchecked against measurements", "r²SCAN+rVV10": -0.32, "rev-vdW-DF2": -0.25, "vdW-DF2": -0.25}, {"member": "CF4", "note": "1.1 per nm²; no bond to the surface; its class is unchecked against measurements", "r²SCAN+rVV10": -0.2, "rev-vdW-DF2": -0.15, "vdW-DF2": -0.19}], "agreement": {"margin": 0.05, "all methods": {"on_each_member's_sign": {"agree": 4, "disagree": 0}, "on_each_pair's_order": {"agree": 1, "disagree": 0, "too_close_to_tell": 5}}, "rev-vdW-DF2 against r²SCAN+rVV10": {"on_each_member's_sign": {"agree": 4, "disagree": 0}, "on_each_pair's_order": {"agree": 3, "disagree": 0, "too_close_to_tell": 3}, "mean_difference": 0.0525, "mean_absolute_difference_as_percent_of_the_mean_size": 21.2, "mean_absolute_difference_in_changes_between_members_as_percent_of_their_mean_size": 22.0}, "vdW-DF2 against r²SCAN+rVV10": {"on_each_member's_sign": {"agree": 4, "disagree": 0}, "on_each_pair's_order": {"agree": 1, "disagree": 0, "too_close_to_tell": 5}, "mean_difference": 0.03, "mean_absolute_difference_as_percent_of_the_mean_size": 12.1, "mean_absolute_difference_in_changes_between_members_as_percent_of_their_mean_size": 48.8}}}]}